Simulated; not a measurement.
{"material": "amorphous Si₇₈Al₈La₈Ti₆ oxide", "family": "silicate, aluminate and oxynitride glasses", "design": {"Al": 8, "Mg": 0, "Sr": 0, "La": 8, "Y": 0, "Sc": 0, "Ta": 0, "Ti": 6, "nitrogen": 0}, "nominal_atomic_percent": {"Si": 26.71, "Al": 2.74, "La": 2.74, "Ti": 2.06, "O": 65.75}, "method": "One small cell of this glass, which a learned potential quenched from the melt. r²SCAN in the DFT code relaxed the atoms without spin, in a cell whose volume the potential had set, and HSE06 was run on the result. A gap lies between a cell's highest filled and lowest empty levels at Γ, so tail and defect states count. The formation energy is from the elements' crystals and O₂ and N₂ molecules, with no correction. The quench is many orders of magnitude faster than any real melt's, and the glass has no hydrogen or pores, so a deposited film may be denser or lighter. This composition may crystallise or unmix when it is really melted.", "check_against_measurements": "None of these values has been checked against measurements.", "atoms_in_the_cell": {"Al": 2, "La": 2, "O": 52, "Si": 21, "Ti": 2}, "shows_crystalline_order": false, "formation_energy_ev_per_atom": -2.99, "r2scan_gap_ev": 3.533, "hse06_gap_ev": 4.859, "relaxation": {"converged": true, "steps": 9, "energy_change_ev": -0.166, "largest_force_left_ev_per_angstrom": 0.05}, "structure_from_the_learned_potential": {"cubic_cell_side_angstrom": 10.598, "positions_angstrom": {"Al": [[3.502, 8.974, 4.601], [9.162, 4.645, 2.449]], "La": [[1.343, 6.313, 2.403], [7.157, 9.326, 0.608]], "O": [[9.032, 1.945, 6.644], [9.768, 5.417, 0.967], [7.766, 3.6, 2.635], [2.578, 0.582, 8.123], [9.842, 4.094, 5.518], [3.123, 4.135, 6.347], [3.128, 8.787, 8.944], [1.058, 7.864, 7.717], [7.286, 3.387, 5.238], [9.135, 10.048, 0.159], [4.57, 2.271, 8.417], [2.482, 4.585, 1.654], [3.548, 7.555, 3.456], [6.588, 7.895, 6.365], [4.567, 5.969, 5.209], [10.497, 3.653, 2.974], [3.437, 0.424, 10.555], [4.759, 5.191, 2.645], [9.406, 6.052, 3.52], [8.636, 8.233, 4.668], [5.902, 1.382, 10.546], [8.922, 8.213, 7.767], [7.041, 1.373, 8.275], [1.095, 10.061, 10.114], [3.613, 1.662, 5.93], [8.103, 4.397, 7.461], [5.105, 9.788, 4.495], [7.098, 9.838, 3.051], [6.166, 7.24, 3.583], [5.429, 4.829, 7.318], [2.325, 10.111, 4.029], [0.513, 7.94, 4.154], [6.519, 3.803, 9.399], [3.138, 8.629, 6.231], [5.067, 0.006, 7.223], [6.046, 1.697, 3.626], [1.347, 5.277, 4.394], [10.182, 10.476, 5.296], [3.362, 6.449, 7.604], [1.355, 2.676, 5.018], [0.298, 9.961, 2.104], [0.083, 7.844, 0.566], [8.529, 1.426, 4.113], [8.119, 7.378, 0.209], [4.222, 2.677, 1.392], [6.962, 6.493, 8.566], [7.547, 10.475, 6.129], [6.833, 9.296, 8.534], [4.904, 0.091, 1.951], [3.591, 3.216, 3.817], [10.002, 6.55, 6.207], [10.01, 6.324, 9.064]], "Si": [[2.931, 2.954, 5.25], [7.406, 2.586, 3.817], [8.87, 0.752, 5.556], [9.556, 6.708, 0.004], [7.333, 7.877, 7.797], [10.585, 9.53, 0.566], [6.014, 2.28, 9.168], [4.749, 6.444, 3.688], [3.923, 1.148, 7.408], [4.517, 1.217, 0.829], [8.579, 3.468, 6.248], [0.465, 3.935, 4.46], [6.64, 10.598, 7.513], [9.79, 7.093, 4.686], [10.2, 7.201, 7.687], [2.539, 10.229, 9.448], [2.684, 7.936, 7.586], [3.74, 3.912, 2.36], [6.755, 4.912, 8.199], [4.096, 5.38, 6.621], [5.765, 0.14, 3.335]], "Ti": [[6.878, 8.54, 4.645], [0.614, 9.803, 3.903]]}}, "structure_relaxed_by_dft": {"cubic_cell_side_angstrom": 10.598, "positions_angstrom": {"Al": [[3.49, 8.921, 4.582], [9.117, 4.659, 2.443]], "La": [[1.281, 6.226, 2.371], [7.191, 9.407, 0.551]], "O": [[9.082, 1.992, 6.659], [9.673, 5.451, 0.951], [7.741, 3.605, 2.673], [2.6, 0.579, 8.135], [9.78, 4.121, 5.43], [3.073, 4.121, 6.389], [3.138, 8.779, 8.936], [1.048, 7.863, 7.742], [7.25, 3.347, 5.279], [9.175, 10.102, 0.174], [4.59, 2.279, 8.418], [2.517, 4.575, 1.663], [3.579, 7.512, 3.435], [6.57, 7.934, 6.345], [4.525, 5.959, 5.236], [10.528, 3.751, 2.919], [3.506, 0.383, 10.541], [4.801, 5.135, 2.685], [9.397, 6.071, 3.518], [8.64, 8.23, 4.669], [5.912, 1.435, 10.562], [8.914, 8.215, 7.745], [7.058, 1.376, 8.317], [1.13, 10.062, 10.132], [3.545, 1.656, 5.943], [8.097, 4.436, 7.445], [5.097, 9.737, 4.458], [7.116, 9.811, 3.058], [6.194, 7.154, 3.622], [5.408, 4.811, 7.327], [2.318, 10.069, 4.001], [0.521, 7.938, 4.17], [6.539, 3.828, 9.394], [3.114, 8.605, 6.224], [5.097, 0.062, 7.185], [6.064, 1.66, 3.639], [1.376, 5.28, 4.41], [10.23, 10.494, 5.317], [3.344, 6.44, 7.635], [1.301, 2.69, 5.005], [0.312, 9.893, 2.112], [0.062, 7.845, 0.505], [8.571, 1.459, 4.137], [8.088, 7.445, 0.16], [4.214, 2.648, 1.441], [6.942, 6.512, 8.533], [7.606, 10.515, 6.156], [6.822, 9.31, 8.516], [4.959, 0.075, 1.935], [3.576, 3.219, 3.859], [10.01, 6.551, 6.206], [9.964, 6.31, 9.045]], "Si": [[2.868, 2.961, 5.277], [7.405, 2.578, 3.849], [8.933, 0.789, 5.58], [9.512, 6.73, 10.576], [7.326, 7.898, 7.771], [0.008, 9.516, 0.565], [6.029, 2.306, 9.173], [4.747, 6.389, 3.709], [3.923, 1.167, 7.412], [4.54, 1.214, 0.844], [8.571, 3.486, 6.238], [0.453, 3.965, 4.432], [6.668, 0.03, 7.505], [9.798, 7.089, 4.69], [10.186, 7.195, 7.687], [2.567, 10.224, 9.449], [2.674, 7.926, 7.59], [3.74, 3.894, 2.398], [6.745, 4.93, 8.182], [4.056, 5.365, 6.648], [5.786, 0.106, 3.337]], "Ti": [[6.891, 8.489, 4.599], [0.61, 9.777, 3.905]]}}, "run_times": ["a learned potential's quench at 7 K/ps in LAMMPS, 4 melts to a run, 4 runs (400 atoms): 2,327 to 3,597 s each on 4 vCPUs (AMD EPYC).", "a learned potential's quench of 6 small cells in LAMMPS (79 atoms): 235 s on 4 vCPUs (AMD EPYC).", "r²SCAN relaxation, 6 runs (79 to 81 atoms): 39 to 196 s each on 16 vCPUs (AMD EPYC, Intel Xeon).", "r²SCAN single point, 6 runs (79 to 81 atoms): 7 to 14 s each on 16 vCPUs (AMD EPYC, Intel Xeon).", "HSE06 single point, 6 runs (79 to 81 atoms): 17 to 34 s each on 16 vCPUs (Intel Xeon)."]}